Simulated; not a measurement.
{"property": "cleavage", "host": "GaN", "host_structure": "wurtzite", "plane": "(1 1 -2 0)", "series": ["The cleavage of wurtzite GaN", "The cleavage of wurtzite crystals on (1 1 -2 0)"], "definition": "The work of separation is the energy to part the crystal at a cut, per unit area, and so is the sum of the two new faces' energies. The rigid one moves the two sides apart with no atom relaxed, and the traction is its slope with the opening. The cut is the one with the lowest relaxed work that was found in the plane's own cell, and the lowest work also counts any wider cell that was searched. Griffith's toughness is the stress intensity at which a sharp mode-I crack on this plane releases the lowest work, by anisotropic elasticity in plane strain. It is given as a range over the directions of the crack's front. It leaves out lattice trapping and plastic flow, so a ductile metal's real toughness is far higher. The z axis is the plane's normal, so a slab's upper face is (1 1 -2 0).", "method": "r²SCAN in VASP 6.6.1 (a patched build), on 48 atoms that are 19.1 Å thick, in a cell of 5.19 × 5.52 Å, with about 12.5 Å of vacuum once they're apart. The learned potential PET-MAD ranked 6 cuts of the plane's own cell, and searched the lowest for other forms, in 42 relaxations from shakes and bursts of heat. It searched 3 doubled cells likewise, for reconstructions and stepped cuts, in 963 more. r²SCAN then relaxed the starts that are listed, and every value and structure here is DFT's. No atom was added or removed, and a reconstruction of a longer period would be missed. Forms in which N or O pairs as in a molecule were left out, where there was any other. Proposed forms in which a layer peels off were left out, since in a metastable crystal they begin another phase. So were clean faces on which the search's heat or hard shakes had put an atom on another element's site, or sunk one metal below another, which takes diffusion. The slab's middle, with 16 of its atoms, was held as in the crystal. The rest was relaxed on 16 k-points, and the energy is on 48 k-points, with Gaussian smearing of 0.1 eV and, where its faces differ, a dipole correction. A relaxation had that only if the slab has a gap and its two vacuum levels differ by over 1 eV. The closed cell has the same points in the plane, and its cut was opened by lengthening its third vector, with fewer points along that as it opens. All values are from plane waves to 600 eV and the PAW datasets Ga_h and N_GW_new. Stresses were corrected for the basis's Pulay stress. Moments, parallel on each face, were tried on the atoms that lose bonds, in the rigid cut and in any low slab with a gap under 0.6 eV. A magnetic state is given if it's over 4 meV lower, so where moments are just setting in, a traction can be too high by a few per cent of the peak. PBEsol and r²SCAN+rVV10 repeated the key energies, and the traction at r²SCAN's peak, as single points on its structures, strained to their own lattices, but for r²SCAN+rVV10, which is on r²SCAN's. HSE06 repeated the relaxed work on the unstrained structures and 8 k-points, with r²SCAN's change to the finer mesh added. The other functionals had the starting moments of r²SCAN's magnetic states, and tried no others. Bader's charges are from critic2. Neighbours are listed out to 2.38 Å, or to 1.22 times the nearest one's distance if that is more, and gaps are those on the k-mesh. There is no spin–orbit coupling, zero-point motion or temperature.", "known_errors": "On the cases calculated so far, the main method missed its check against published measurements, most of them taken from abstracts or at second hand: Griffith's toughness was off by 31% (0.18 MPa√m) at the median of 37 measured planes of brittle crystals, and too low in 25, and the order was right in 92% of the pairs whose measurements differ by over 30%. The plane of lowest toughness was one that is seen to cleave most readily in 36 of 47 crystals. In a sample of planes, a finer k-mesh or a thicker slab moved the work by under 1%, but by 3% where a face reconstructs deeply. Single points in a second code, our DFT code, on the same structures gave most works within 2%, and all within about 4%. With dispersion a slab still attracts its images: twice the vacuum raised such functionals' works by up to 0.013 J/m², which is 3% of a layered crystal's. A harder search of the wider cells was then added wherever a wider form competes, except in metallic elements, but such a plane may have a still lower one. The traction is that of the cut of the lowest rigid work, and on the learned potential another cut's peak is over 10% lower in 4% of planes.", "rigid_work_of_separation_J_per_m2": {"r2SCAN": 4.81, "PBEsol": 4.62, "r2SCAN+rVV10": 5.24}, "relaxed_work_of_separation_J_per_m2": {"r2SCAN": 3.89, "PBEsol": 3.73, "r2SCAN+rVV10": 4.33, "HSE06": 3.73}, "agreement_on_the_lowest_work": "The methods span 0.6 J/m², or 15% of their mean size.", "peak_traction_GPa": {"r2SCAN": 38.5, "PBEsol": 37.0, "r2SCAN+rVV10": 39.7}, "agreement_on_the_traction": "The methods span 2.7 GPa, or 7% of their mean size.", "opening_at_the_peak_r2SCAN_ang": 0.49, "Griffith_toughness_r2SCAN_MPa_sqrt_m": [1.08, 1.1], "stiffness_along_the_normal_r2SCAN_GPa": 358, "cut": {"bonds_broken_in_the_cell": "4 Ga–N of 1.95 Å", "outermost_atoms": "2 Ga + 2 N on both faces", "gap_between_its_atomic_planes_ang": 1.59, "bonds_broken_per_nm2": 14.0, "rigid_work_per_broken_bond_r2SCAN_eV": 2.15}, "perfect_crystal_r2SCAN": {"space_group": "P6_3mc (186)", "conventional_cell_to_which_the_indices_refer": {"a_ang": 3.187, "c_ang": 5.192, "gamma": 120.0}, "gap_eV": 2.31, "atoms": [{"element": "Ga", "neighbours_ang": "4 N at 1.950", "bader_charge_e": 1.63}, {"element": "N", "neighbours_ang": "4 Ga at 1.950", "bader_charge_e": -1.63}]}, "rigid_opening_r2SCAN": {"columns": ["opening_ang", "energy_J_per_m2", "traction_GPa", "gap_eV"], "rows": ["0 | 0.0 | 0.25 | 2.31", "0.15 | 0.183 | 23.0 | 2.24", "0.3 | 0.623 | 34.5 | 2.16", "0.45 | 1.173 | 38.2 | 2.08", "0.49 | 1.327 | 38.5 | 2.06", "0.6 | 1.744 | 37.6 | 1.99", "0.8 | 2.452 | 32.9 | 1.86", "1.05 | 3.178 | 25.0 | 1.72", "1.4 | 3.87 | 15.3 | 1.55", "1.9 | 4.383 | 6.82 | 1.41", "2.6 | 4.667 | 2.35 | 1.37", "3.6 | 4.782 | 0.58 | 1.42", "apart | 4.809 | – | 1.52"]}, "starts_on_the_coarser_mesh_r2SCAN": [{"start": "the rigid cut", "work_J_per_m2": 3.89, "ended": "as the one given"}, {"start": "a shake of the best", "work_J_per_m2": 3.89}], "relaxed_slab_r2SCAN": {"slab_gap_eV": 2.22, "ionisation_energy_of_the_highest_filled_level_which_may_be_a_surface_state_eV": 6.05, "outermost_atoms_of_either_face": [{"element": "N", "depth_ang": 0.0, "moved_outwards_ang": 0.01, "moved_sideways_ang": 0.01, "neighbours_ang": "1 Ga at 1.835, 1 Ga at 1.855, 1 Ga at 1.919", "bader_charge_e": -1.53}, {"element": "Ga", "depth_ang": 0.21, "moved_outwards_ang": -0.21, "moved_sideways_ang": 0.23, "neighbours_ang": "1 N at 1.835, 1 N at 1.855, 1 N at 1.926", "bader_charge_e": 1.52}, {"element": "Ga", "depth_ang": 1.55, "moved_outwards_ang": 0.05, "moved_sideways_ang": 0.02, "neighbours_ang": "1 N at 1.919, 1 N at 1.933, 1 N at 1.953, 1 N at 1.989", "bader_charge_e": 1.63}, {"element": "N", "depth_ang": 1.59, "moved_outwards_ang": 0.01, "moved_sideways_ang": 0.01, "neighbours_ang": "2 Ga at 1.929, 1 Ga at 1.953, 1 Ga at 1.975", "bader_charge_e": -1.61}], "structure": {"cell_ang": [[5.192, 0.0, 0.0], [0.0, 5.521, 0.0], [0.0, 0.0, 30.0]], "atoms_ang": ["Ga -0.142 0.736 6.455", "Ga -2.738 -0.736 6.455", "N -1.954 0.931 6.241", "N -4.550 -0.931 6.241", "Ga -0.011 3.664 7.790", "Ga -2.607 1.857 7.790", "N -1.963 3.679 7.829", "N -4.559 1.841 7.829", "Ga -0.013 6.436 9.450", "Ga -2.609 4.606 9.450", "N -1.970 6.450 9.430", "N -4.566 4.591 9.430", "Ga -0.002 9.203 11.026", "Ga -2.598 7.359 11.026", "N -1.960 9.201 11.030", "N -4.556 7.362 11.030", "Ga -0.001 11.962 12.625", "Ga -2.597 10.121 12.625", "N -1.956 11.962 12.625", "N -4.552 10.121 12.625", "Ga -0.001 14.722 14.218", "Ga -2.597 12.882 14.218", "N -1.956 14.722 14.218", "N -4.552 12.882 14.218", "Ga -0.001 17.482 15.812", "Ga -2.597 15.642 15.812", "N -1.956 17.482 15.812", "N -4.552 15.642 15.812", "Ga -0.001 20.243 17.406", "Ga -2.597 18.402 17.406", "N -1.956 20.243 17.406", "N -4.552 18.402 17.406", "Ga -0.002 23.005 19.004", "Ga -2.598 21.160 19.004", "N -1.960 23.002 19.001", "N -4.556 21.163 19.001", "Ga -0.013 25.758 20.580", "Ga -2.609 23.928 20.580", "N -1.970 25.773 20.601", "N -4.566 23.914 20.601", "Ga -0.011 28.507 22.241", "Ga -2.607 26.700 22.241", "N -1.963 28.523 22.201", "N -4.559 26.684 22.201", "Ga -0.142 31.100 23.575", "Ga -2.738 29.628 23.575", "N -1.954 31.295 23.790", "N -4.550 29.433 23.790"]}}, "run_times": ["r²SCAN relaxation of the crystal, in VASP (4 atoms): 266 s on 16 vCPUs (AMD EPYC).", "a search of cuts and their faces on the learned potential PET-MAD (48 atoms): 219 s on 16 vCPUs (AMD EPYC).", "r²SCAN relaxation of a slab, in VASP (48 atoms): 2,640 s on 32 vCPUs (AMD EPYC).", "r²SCAN relaxation of a slab, from a shake, in VASP (48 atoms): 4,907 s on 32 vCPUs (AMD EPYC).", "r²SCAN single point of the closed cell, in VASP, 2 runs (48 atoms): 314 to 1,961 s each on 32 vCPUs (AMD EPYC).", "r²SCAN single point of a slab, in VASP, 3 runs (48 atoms): 755 to 4,667 s each on 32 vCPUs (AMD EPYC).", "r²SCAN single point of a partly opened cut, in VASP, 11 runs (48 atoms): 1,237 to 2,779 s each on 32 vCPUs (AMD EPYC).", "PBEsol relaxation of the crystal, in VASP (4 atoms): 34 s on 16 vCPUs (AMD EPYC).", "PBEsol single point of the closed cell, in VASP (48 atoms): 884 s on 32 vCPUs (AMD EPYC).", "PBEsol single point of a slab, in VASP, 2 runs (48 atoms): 717 to 752 s each on 32 vCPUs (AMD EPYC, Intel Xeon).", "PBEsol single point of a partly opened cut, in VASP (48 atoms): 923 s on 32 vCPUs (AMD EPYC).", "r²SCAN+rVV10 single point of the closed cell, in VASP (48 atoms): 1,950 s on 32 vCPUs (AMD EPYC).", "r²SCAN+rVV10 single point of a slab, in VASP, 2 runs (48 atoms): 2,592 to 2,771 s each on 32 vCPUs (AMD EPYC, Intel Xeon).", "r²SCAN+rVV10 single point of a partly opened cut, in VASP (48 atoms): 1,597 s on 32 vCPUs (Intel Xeon).", "HSE06 single point of the closed cell, in VASP (48 atoms): 6,539 s on 32 vCPUs (AMD EPYC).", "HSE06 single point of a slab, in VASP (48 atoms): 7,117 s on 32 vCPUs (Intel Xeon).", "a search of faces in a wider cell on the learned potential PET-MAD, 3 runs (96 atoms): 2,742 to 4,654 s each on 16 vCPUs (AMD EPYC).", "r²SCAN phonons and stiffness of the unstrained crystal, in VASP (32 atoms): 2,977 s on 32 vCPUs (AMD EPYC)."]}